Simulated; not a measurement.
{"solid": "VO2", "about": "A crystal that was calculated as a possible film or rival in conductors' atomic layer deposition. It may be unstable, or no solid at these temperatures. It was relaxed from 3 structures of databases, of which the lowest goes on, with no shaking. No other forms were searched, so this needn't be the lowest or the usual one.", "method": "Plane-wave PAW DFT, with no Hubbard U or spin–orbit coupling. rev-vdW-DF2 made the structures, and the other functionals are single points on those. Each energy had a search for lower electronic states, and is extrapolated to no smearing. optB88-vdW is close kin to rev-vdW-DF2, so their agreement shows little, and RPBE has no dispersion, which leaves layered and molecular crystals strained or unbound. Every functional's thermal terms come from rev-vdW-DF2's harmonic phonons (by phonopy), at a fixed volume, with no electronic, magnetic or configurational entropy. Melting, sublimation and other changes of phase are ignored.", "lab_check": "This sort of solid hasn't been checked against measurements here.", "formation_in_eV_an_atom": {"from": "solid V and O₂ as an ideal gas at 1 bar", "static_energy": {"rev-vdW-DF2": -2.516, "r²SCAN+rVV10": -2.688, "optB88-vdW": -2.613, "RPBE": -2.157}, "agreement_on_that": "The methods agree on the sign, and range over 0.53 eV an atom, or 21% of their mean.", "enthalpy_at_298_K": {"rev-vdW-DF2": -2.51, "r²SCAN+rVV10": -2.682, "optB88-vdW": -2.606, "RPBE": -2.151}, "free_energy_at_200_°C": {"rev-vdW-DF2": -2.23, "r²SCAN+rVV10": -2.402, "optB88-vdW": -2.326, "RPBE": -1.871}, "free_energy_at_300_°C": {"rev-vdW-DF2": -2.172, "r²SCAN+rVV10": -2.345, "optB88-vdW": -2.269, "RPBE": -1.814}, "free_energy_at_400_°C": {"rev-vdW-DF2": -2.116, "r²SCAN+rVV10": -2.288, "optB88-vdW": -2.212, "RPBE": -1.757}}, "in_rev-vdW-DF2": {"space_group": "P4_2/mnm (136)", "volume_in_Å³_an_atom": 9.79, "shortest_distances_in_Å": {"O–O": 2.588, "O–V": 1.917, "V–V": 2.829}, "structure": {"cell": {"a_Å": 4.557, "b_Å": 4.557, "c_Å": 2.829, "alpha": 90.0, "beta": 90.0, "gamma": 90.0}, "fractional_positions": "V 0.0000 0.0000 0.0000; V 0.5000 0.5000 0.5000; O 0.2993 0.2993 0.0000; O 0.7007 0.7007 0.0000; O 0.7992 0.2008 0.5000; O 0.2008 0.7992 0.5000"}, "other_forms": [{"space_group": "P2_1/c (14)", "higher_by_eV_an_atom": 0.0}, {"space_group": "Pbca (61)", "higher_by_eV_an_atom": 0.02}], "phonons": {"atoms_in_the_supercell": 48, "highest_in_cm⁻¹_with_no_LO–TO_splitting": 685, "zero_point_energy_in_eV_an_atom": 0.061, "entropy_at_298_K_in_J/K_a_mole_of_formula_units": 64.4}}, "moments_in_μB": {"rev-vdW-DF2": {"largest_on_an_atom": 1.0, "net_a_formula_unit": 1.0}, "r²SCAN+rVV10": {"largest_on_an_atom": 1.07, "net_a_formula_unit": 1.0}, "optB88-vdW": {"largest_on_an_atom": 1.0, "net_a_formula_unit": 1.0}, "RPBE": {"largest_on_an_atom": 1.02, "net_a_formula_unit": 1.0}}, "doubts": ["Only collinear magnetic orders that fit this cell were searched. Without a U these functionals describe such a salt's open d shells poorly.", "Some of these results are doubtful; see the notes after them."], "notes_on_the_results": {"doubts": ["6.3% of its modes are imaginary, down to 336i cm⁻¹, so either this structure would distort or the supercell or its k-mesh is too small. They count as 50 cm⁻¹, which makes its entropy doubtful."]}, "run_times": ["rev-vdW-DF2 relaxation of a crystal, 3 runs (6 to 24 atoms): 6 to 53 s each on 16 vCPUs (AMD EPYC, Intel Xeon).", "rev-vdW-DF2 single point, with a search for lower electronic states, 3 runs (6 to 24 atoms): 9 to 95 s each on 16 vCPUs (AMD EPYC, Intel Xeon).", "r²SCAN+rVV10 single point, with a search for lower electronic states (6 atoms): 17 s on 16 vCPUs (Intel Xeon).", "optB88-vdW single point, with a search for lower electronic states (6 atoms): 21 s on 16 vCPUs (Intel Xeon).", "RPBE single point, with a search for lower electronic states (6 atoms): 7 s on 16 vCPUs (AMD EPYC).", "rev-vdW-DF2 forces for phonopy's finite displacements, in the DFT code (48 atoms): 64 s on 16 vCPUs (Intel Xeon)."]}